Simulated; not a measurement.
{"formula": "Fr2PdH4", "space_group": "P4_2/mnm", "property": "orbital make-up of the electronic states", "method": {"name": "r²SCAN+rVV10, with Löwdin's projections of the states", "program": "our DFT code", "known_error": "In our tests on 61 crystals, our DFT code and VASP agreed within 0.05 eV on a centre and 1 point on a share nine times in ten, but another choice of orbitals often changes a share by 10 to 60% of itself, and typically moves a centre by 0.1 eV, or by 0.3 for an early metal's d and 0.7 for a metal's p."}, "notes": ["Our DFT code projects the states on free atoms' orbitals, made orthogonal by Löwdin's method, and our own script averages over energy, so counts and shares are approximate.", "A shell's centre is the mean energy of the middle 80% of its filled states, over all its element's atoms, and its marks are the means around their 10% and 90% points. Its count includes its share of the bonds, so a formally empty shell has one too.", "Energies are from the valence-band top, and states are counted down to −12 eV. A shell may have gaps between its marks, so its centre is a mean and needn't be a level. Weight in a distant band can pull a mark far out, and the centre too.", "The shares of the highest filled and the lowest empty state are means over any states that are degenerate with them. Those within 0.3 eV can differ, since a flatter band nearby can outweigh that state.", "The values leave out spin–orbit coupling.", "The remaining notes are on the crystal's structure and ground state.", "Nearly all the compounds of Fr from which the hull is built are copies of like elements' compounds, so a missing competing phase is likelier than usual.", "The gap in r²SCAN+rVV10 is typically 20 to 30% too narrow, by our tests."], "caution": "Some of these results are doubtful; see the notes after them.", "structure": {"cell": {"a": 6.254, "c": 8.87}, "sites": [["Fr", "4d", 0, 0.5, 0.25], ["Pd", "2a", 0, 0, 0], ["H", "4e", 0, 0, 0.1857], ["H", "4f", 0.1864, 0.1864, 0]], "relaxed_in": "r²SCAN+rVV10", "starting_structure": "a guess, made by putting other elements into another crystal's structure, with its cell estimated from like compounds, by learned potentials and a fit to DFT's volumes"}, "values": {"filled_shells": {"Pd 4d": {"electrons_per_atom": 9.3, "centre_eV": -1.18, "lower_mark_eV": -3.9, "upper_mark_eV": -0.2}, "H 1s": {"electrons_per_atom": 1.3, "centre_eV": -1.68, "lower_mark_eV": -4.6, "upper_mark_eV": -0.5}}, "shares_within_0.3_eV_of_the_valence_band_top_percent": {"Pd 4d": 70, "H 1s": 8, "the rest": 22}, "shares_within_0.3_eV_of_the_conduction_band_bottom_percent": {"H 1s": 26, "Pd 4d": 9, "the rest": 65}, "shares_of_the_highest_filled_state_percent": {"Pd 4d": 70, "H 1s": 9, "the rest": 21}, "shares_of_the_lowest_empty_state_percent": {"H 1s": 41, "Pd 4d": 15, "the rest": 44}}, "ground_state": {"method": "r²SCAN+rVV10", "program": "our DFT code", "energy_above_hull_meV_per_atom": 0, "magnetic_order": "none"}, "notes_on_the_results": {"notes": ["The rest of the states lies in shells that aren't named, such as most elements' outer s, or in no orbital, as between the atoms. At the conduction-band bottom it is so large that the named shells are a poor description. Most metals' empty p shells aren't projected on, so their neighbours' counts and shares take in part of that weight."]}, "run_times": {"this_property": ["Our DFT code, r²SCAN+rVV10 single point with density of states (14 atoms, 48 k-points, 567-point k-mesh for the density of states): 14 s on 16 vCPUs (AMD EPYC)."]}}